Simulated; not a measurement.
{"formula": "LaScPt2Sn2", "space_group": "P-3m1", "property": "plasma frequency and Fermi velocity", "method": {"name": "r²SCAN", "program": "The DFT code and BoltzTraP2 26.3.1", "known_error": "In our tests on 28 metals, its plasma frequencies missed the measured ones by 13% in the median and were mostly too high, most of all in the magnets Fe and FeSn, at 1.7 and 2.6 times the measured."}, "notes": ["BoltzTraP2 interpolated the bands from 184 irreducible k-points. The sums over the Fermi surface are at 300 K, without spin–orbit coupling. The plasma frequency is Drude's, unscreened. All electrons are taken to have one mean free path λ, which isn't calculated. Correlations that make electrons heavier are left out."], "structure": {"cell": {"a": 4.609, "c": 7.323}, "sites": [["La", "1a", 0, 0, 0], ["Sc", "1b", 0, 0, 0.5], ["Pt", "2d", "1/3", "2/3", 0.3107], ["Sn", "2d", "1/3", "2/3", 0.7093]], "relaxed_in": "r²SCAN", "starting_structure": "a guess, made by putting other elements into a known structure and scaling its cell"}, "values": {"plasma_frequency_eV": 3.97, "rms_fermi_velocity_1e5_m_per_s": 6.59, "resistivity_times_mean_free_path_1e-16_ohm_m2": 21.8, "lowest_plasma_frequency_eV": 3.57, "highest_plasma_frequency_eV": 4.15, "resistivity_times_mean_free_path_along_best_axis_1e-16_ohm_m2": 21.3, "resistivity_times_mean_free_path_along_worst_axis_1e-16_ohm_m2": 22.8}, "ground_state": {"method": "r²SCAN", "program": "dft", "energy_above_hull_meV_per_atom": 20, "magnetic_order": "none"}, "notes_on_the_results": {"notes": ["The plasma frequency is 4.15 eV in the ab plane and 3.57 along c, with a root mean square of 3.97. On their own k-mesh, these sums have 0.31 states per eV and atom at the Fermi level.", "The resistivity times λ is 21.3 × 10⁻¹⁶ Ω m² in the ab plane and 22.8 along c, with a harmonic mean of 21.8."]}, "run_times": {"this_property": ["r²SCAN single point with band energies, 2 runs (6 atoms, 450 k-points): 15 s (bands at 80 k-points) and 21 s (bands at 184 k-points) on 4 vCPUs (AMD EPYC).", "r²SCAN single point with band energies (6 atoms, 450 k-points, bands at 320 k-points): 14 s on 16 vCPUs (AMD EPYC).", "BoltzTraP2, band interpolation and Boltzmann transport, 2 runs (6 atoms, 5 bands): 7 s (80 irreducible k-points) and 7 s (184 irreducible k-points) on 4 vCPUs (AMD EPYC).", "Together these used 7.1 vCPU-minutes."]}}